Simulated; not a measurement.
{"material": "Fd-3m ZnAl₂S₄(100) on P2₁ HfZrO₄(001) [ferroelectric hafnia (100)]", "family": "junctions of semiconductors and insulators", "design": {"substrate": "HfZrO4 P2_1", "film": "ZnAl2S4", "fit": 1}, "method": "One abrupt interface between two stoichiometric slabs in vacuum, at 0 K, with the film strained to the substrate. Indices are on the axes of each space group's standard setting. Each crystal was relaxed beforehand in r²SCAN+rVV10 in VASP. The learned potential PET-MAD ranked its faces and endings, and with D3 chose the arrangement, and but for magnetic metals and some other magnets set the film's thinning and inner displacements and each slab's far face, which DFT holds as they are. r²SCAN+rVV10 in our DFT code (PAW, 480 eV, dipole correction) relaxed up to 6 Å on each side of the interface, and the same atoms of each slab alone, for up to three pairs of endings. The values are those of the pair with the highest work of separation less the cost of its two cuts, which is the potential's less what the bare slabs gain in DFT. Band edges are those of the unstrained bulk crystals in HSE06, plus any spin–orbit shift from r²SCAN in VASP, lined up by the atoms' potentials in each slab's middle, and followed to the interface along any field there.", "check_against_measurements": {"summary": "The valence offsets were compared with published measurements on 103 pairs, whatever face was measured, and the conduction offsets on 40, many of them derived from measured gaps. They were 0.91 and 0.93 eV off (root mean square). Half of the valence offsets were within 0.38 eV, but 19 missed by over 1 eV, and the worst by 3.9 eV. Sorted afterwards, those with a face that is said to be made neutral by a partly filled plane, or with a warning of a field, did no better than predicting no change, and those with a gap of over 6 eV were about 1.2 eV off. The work and the dipole are unchecked. About a fifth of the library was added after this comparison: most of its magnets, ordered alloys and semimetals, every crystal of over 24 atoms, and those with Pr, Nd or a noble gas.", "properties": {"valence offset": {"bar": "missed, with a mean error in a change of 0.92 eV, against a bar of 0.35 and 1.76 for predicting no change", "least_change_taken_as_resolved": "0.95 eV"}, "conduction offset": {"bar": "missed, with a mean error in a change of 0.70 eV, against a bar of 0.35 and 1.42 for predicting no change", "least_change_taken_as_resolved": "0.95 eV"}}}, "known_limit": "Our DFT code often warns that a k-mesh, which is shifted off Γ, lacks the crystal's symmetry. For 107 bulk crystals with that warning, the HSE06 gaps were within 0.1 eV of VASP's. Its effect on the slabs is untested.", "warnings": ["Under this face, HfZrO₄'s ordered cell has planes with unlike shares of Hf and Zr, where a random alloy's are alike. So its bare levels and the values belong to this ordering and ending, and needn't be the alloy's.", "HfZrO₄ is a small ordered cell, which stands for a crystal whose mixed atoms are usually disordered. Its gap and band edges may differ from a random one's by a few tenths of an eV.", "Nothing tests how far the two crystals would react in time, or whether this interface could be grown. Other faces, endings or oxygen contents can give very different values."], "caution": "Some of these results are doubtful; see the notes after them.", "substrate": {"formula": "HfZrO4", "space_group": "P2_1", "lattice_lengths_A": [5.039, 5.06, 5.247], "face": "(001)", "cells_in_the_ending": 1, "outer_planes_before_relaxing": "O, O at 0.5 Å, Zr at 1.1 Å, Zr at 1.4 Å (the cut goes through a plane of O₂, and leaves it partly filled, with O)", "on_the_relaxed_bare_face": "each element's outermost atom lies at a depth of 0.0 Å for O, 0.9 Å for Zr and 3.5 Å for Hf", "hse06_gap_eV": 5.72, "r2scan_rvv10_gap_without_spin_orbit_coupling_eV": 4.6, "spin_orbit_coupling_included": true, "bare_ionisation_energy_eV": 8.52, "bare_electron_affinity_eV": 2.8}, "film": {"formula": "ZnAl2S4", "space_group": "Fd-3m", "lattice_lengths_A": [9.982, 9.982, 9.982], "face": "(100)", "cells_in_the_ending": 1, "outer_planes_before_relaxing": "AlS₂, Zn at 1.3 Å, Al₂S₄ at 2.6 Å (the cut goes through a plane of Al₂S₄, and leaves it partly filled, with AlS₂)", "on_the_relaxed_bare_face": "each element's outermost atom lies at a depth of 0.0 Å for S, 0.9 Å for Al and 1.8 Å for Zn", "note": "The lattice lengths are the unstrained crystal's, and the bare levels the strained film's.", "hse06_gap_eV": 3.41, "r2scan_rvv10_gap_without_spin_orbit_coupling_eV": 2.87, "spin_orbit_coupling_included": true, "bare_ionisation_energy_eV": 7.76, "bare_electron_affinity_eV": 4.35}, "fit": "1 cell of ZnAl₂S₄(100) on 2 of HfZrO₄(001), with [01-1] along [110], in 51.0 Å² and 152 atoms; the film is strained by +1.4% and +1.0% in the plane and −1.3% along its normal", "values": {"valence_offset_eV": 1.49, "conduction_offset_eV": -0.81, "work_of_separation_J_per_m2": 1.38, "shortest_distance_across_A": 1.75, "interface_dipole_eV": 0.74, "alignment": "straddling (type I), with the lower conduction edge in ZnAl₂S₄ and the higher valence edge in ZnAl₂S₄"}, "standard_errors": {}, "definitions": {"valence_offset_eV": "The film's valence edge less the substrate's.", "conduction_offset_eV": "The film's conduction edge less the substrate's.", "work_of_separation_J_per_m2": "The energy to part the interface into two relaxed slabs, with the film still strained.", "shortest_distance_across_A": "The shortest distance between an atom of the substrate and one of the film.", "interface_dipole_eV": "How far joining raises the film's levels against the substrate's, from where a common vacuum level puts them."}, "search": ["the learned potential PET-MAD, with D3's dispersion, relaxed 64 placings of 2 pairs of endings, and has a work of separation of 1.37 J/m² for this one", "HfZrO₄ ends, before relaxing and in one cell of its face, in O, O at 0.5 Å, Zr at 1.1 Å, Zr at 1.4 Å (the cut goes through a plane of O₂, and leaves it partly filled, with O)", "ZnAl₂S₄ ends, before relaxing and in one cell of its face, in AlS₂, Zn at 1.3 Å, Al₂S₄ at 2.6 Å (the cut goes through a plane of Al₂S₄, and leaves it partly filled, with AlS₂)", "HfZrO₄'s indices are on its ordered cell's axes, and its (001) is the (100) face of its parent ferroelectric hafnia"], "other_endings": ["in the same DFT with HfZrO₄ ending in O, O at 0.5 Å, Hf at 1.0 Å, Hf at 1.4 Å (the cut goes through a plane of O₂, and leaves it partly filled, with O), which ranks 0.58 J/m² behind: valence offset +1.03 eV, conduction offset −1.28 eV, dipole +0.04 eV and work of separation 0.80 J/m², with a bare ionisation energy of 8.74 eV for HfZrO₄ and Al–O nearest across (its joined cell's furthest atom, of O, moved 0.80 Å)"], "bonding": "shortest distance across 1.75 Å (Al–O, the film's atom first); contacts within 1.17 times their covalent radii and 0.7 Å of both atoms' shortest: Al–O 3.9 per nm² at 1.75–1.76 Å, Zn–O 2.0 per nm² at 1.96 Å, S–Zr 7.8 per nm² at 2.53–2.81 Å", "structure": {"cell_A": [[5.039, 5.06, 0.0], [-5.039, 5.06, 0.0], [0.0, 0.0, 56.0]], "symbols": "O O Hf Hf O O O O Zr Zr O O O O Hf Hf O O O O Zr Zr O O O O Hf Hf O O O O Zr Zr O O O O Hf Hf O O O O Zr Zr O O O O Hf Hf O O O O Zr Zr O O O O Hf Hf O O O O Zr Zr O O O O Hf Hf O O O O Zr Zr O O O O Hf Hf O O O O Zr Zr O O S Al S Zn S S Al Al S S Zn S S Al Al S S Zn S S Al Al S S Zn S S Al Al S S Zn S S Al Al S S Zn S S Al Al S S Zn S S Al Al S S Zn S Al S", "substrate_atoms": 96, "positions_from_the_learned_potential_A": [[0.01, 6.28, 7.26], [2.49, 3.9, 7.45], [1.21, 2.5, 8.19], [3.81, 5.09, 8.37], [-2.33, 6.63, 9.06], [0.1, 3.77, 9.3], [0.1, 1.25, 9.85], [2.78, 4.21, 10.19], [-1.21, 7.57, 10.8], [1.19, 5.07, 11.09], [-2.87, 6.83, 11.68], [-0.18, 8.85, 12.12], [-0.2, 6.32, 12.42], [2.17, 4.34, 12.9], [1.16, 2.52, 13.42], [3.87, 5.05, 13.76], [-2.18, 6.87, 14.28], [0.2, 3.78, 14.8], [0.19, 1.25, 14.97], [2.89, 4.36, 15.52], [-1.18, 7.57, 16.05], [1.18, 5.04, 16.38], [-2.9, 6.89, 16.91], [-0.2, 8.84, 17.45], [-0.21, 6.31, 17.62], [2.17, 4.34, 18.15], [1.16, 2.52, 18.67], [3.87, 5.05, 19.0], [-2.18, 6.87, 19.53], [0.2, 3.78, 20.05], [0.19, 1.25, 20.22], [2.9, 4.36, 20.76], [-1.18, 7.57, 21.29], [1.18, 5.04, 21.62], [-2.9, 6.89, 22.16], [-0.19, 8.84, 22.67], [-0.21, 6.31, 22.88], [2.17, 4.32, 23.4], [1.17, 2.53, 23.94], [3.87, 5.02, 24.21], [-2.19, 6.84, 24.81], [0.19, 3.79, 25.42], [0.13, 1.26, 25.45], [2.95, 4.35, 26.03], [-1.04, 7.65, 26.63], [1.34, 5.14, 26.98], [-2.85, 6.84, 27.38], [0.12, 8.84, 27.79], [0.01, 1.22, 7.26], [-2.55, 3.9, 7.45], [1.21, 7.56, 8.19], [-1.23, 5.09, 8.37], [2.71, 6.63, 9.06], [0.1, 8.83, 9.3], [0.1, 6.31, 9.85], [-2.26, 4.21, 10.19], [-1.21, 2.51, 10.8], [-3.85, 5.07, 11.09], [2.17, 6.83, 11.68], [-0.18, 3.79, 12.12], [-0.2, 1.26, 12.42], [-2.87, 4.34, 12.9], [1.16, 7.58, 13.42], [-1.17, 5.05, 13.76], [2.86, 6.87, 14.28], [0.2, 8.84, 14.8], [0.19, 6.31, 14.97], [-2.15, 4.36, 15.52], [-1.18, 2.51, 16.05], [-3.86, 5.04, 16.38], [2.14, 6.89, 16.91], [-0.2, 3.78, 17.45], [-0.21, 1.25, 17.62], [-2.87, 4.34, 18.15], [1.16, 7.58, 18.67], [-1.17, 5.05, 19.0], [2.86, 6.87, 19.53], [0.2, 8.84, 20.05], [0.19, 6.31, 20.22], [-2.14, 4.36, 20.76], [-1.18, 2.51, 21.29], [-3.86, 5.04, 21.62], [2.14, 6.89, 22.16], [-0.19, 3.79, 22.72], [-0.2, 1.25, 22.87], [-2.83, 4.33, 23.41], [1.14, 7.59, 23.89], [-1.15, 5.09, 24.3], [2.83, 6.83, 24.74], [0.21, 8.86, 25.21], [0.22, 6.34, 25.53], [-2.19, 4.33, 26.09], [-1.33, 2.51, 26.41], [-3.93, 5.11, 26.77], [2.18, 6.81, 27.4], [2.13, 4.06, 28.74], [-2.46, 3.54, 48.74], [-0.53, 3.89, 47.87], [1.55, 4.17, 48.31], [1.43, 8.12, 46.9], [-3.13, 6.51, 46.06], [-0.42, 3.71, 45.62], [-0.32, 1.28, 45.49], [2.0, 3.84, 46.05], [2.31, 6.29, 45.71], [-0.47, 9.01, 45.85], [-1.9, 5.28, 44.56], [2.21, 3.91, 43.49], [-0.52, 1.13, 43.24], [-0.44, 8.83, 43.36], [2.09, 6.32, 43.34], [-3.07, 3.73, 43.26], [-0.33, 6.45, 43.29], [0.86, 2.59, 42.11], [2.01, 6.48, 40.95], [-0.3, 8.81, 40.95], [-0.4, 6.38, 40.87], [-2.92, 3.85, 40.88], [-2.82, 6.28, 40.8], [-0.51, 3.95, 40.8], [3.37, 5.12, 39.64], [-2.83, 3.96, 38.48], [-0.5, 6.27, 38.48], [-0.41, 3.85, 38.41], [-2.93, 6.38, 38.41], [2.02, 3.74, 38.34], [-0.31, 1.43, 38.34], [0.86, 7.65, 37.18], [-3.03, 6.48, 36.02], [-0.3, 3.75, 36.02], [-0.4, 1.32, 35.95], [2.12, 3.85, 35.95], [2.22, 6.28, 35.88], [-0.51, 9.02, 35.87], [-1.66, 5.12, 34.71], [2.19, 3.93, 33.54], [-0.54, 1.17, 33.56], [-0.45, 8.86, 33.45], [2.07, 6.34, 33.47], [-3.08, 3.74, 33.53], [-0.33, 6.48, 33.38], [0.76, 2.59, 32.3], [2.04, 6.5, 31.09], [-0.21, 8.77, 31.02], [-0.32, 6.27, 30.86], [-2.85, 3.85, 31.26], [-2.8, 6.36, 30.92], [-0.58, 3.94, 31.03], [3.42, 5.1, 29.77], [-0.52, 5.84, 28.56], [1.74, 2.38, 28.96], [-0.33, 1.61, 28.61]], "relaxed_positions_A": [[0.01, 6.28, 7.26], [2.49, 3.9, 7.45], [1.21, 2.5, 8.19], [3.81, 5.09, 8.37], [-2.33, 6.63, 9.06], [0.1, 3.77, 9.3], [0.1, 1.25, 9.85], [2.78, 4.21, 10.19], [-1.21, 7.57, 10.8], [1.19, 5.07, 11.09], [-2.87, 6.83, 11.68], [-0.18, 8.85, 12.12], [-0.2, 6.32, 12.42], [2.17, 4.34, 12.9], [1.16, 2.52, 13.42], [3.87, 5.05, 13.76], [-2.18, 6.87, 14.28], [0.2, 3.78, 14.8], [0.19, 1.25, 14.97], [2.89, 4.36, 15.52], [-1.18, 7.57, 16.05], [1.18, 5.04, 16.38], [-2.9, 6.89, 16.91], [-0.2, 8.84, 17.45], [-0.21, 6.31, 17.62], [2.17, 4.34, 18.15], [1.16, 2.52, 18.67], [3.87, 5.05, 19.0], [-2.18, 6.87, 19.53], [0.2, 3.78, 20.05], [0.19, 1.25, 20.22], [2.9, 4.36, 20.76], [-1.18, 7.57, 21.29], [1.18, 5.04, 21.62], [-2.9, 6.89, 22.16], [-0.2, 8.84, 22.66], [-0.21, 6.31, 22.88], [2.16, 4.33, 23.39], [1.18, 2.53, 23.94], [3.86, 5.02, 24.21], [-2.19, 6.85, 24.79], [0.2, 3.79, 25.4], [0.13, 1.26, 25.46], [2.96, 4.36, 26.02], [-1.04, 7.65, 26.64], [1.34, 5.14, 26.99], [-2.85, 6.84, 27.38], [0.11, 8.85, 27.79], [0.01, 1.22, 7.26], [-2.55, 3.9, 7.45], [1.21, 7.56, 8.19], [-1.23, 5.09, 8.37], [2.71, 6.63, 9.06], [0.1, 8.83, 9.3], [0.1, 6.31, 9.85], [-2.26, 4.21, 10.19], [-1.21, 2.51, 10.8], [-3.85, 5.07, 11.09], [2.17, 6.83, 11.68], [-0.18, 3.79, 12.12], [-0.2, 1.26, 12.42], [-2.87, 4.34, 12.9], [1.16, 7.58, 13.42], [-1.17, 5.05, 13.76], [2.86, 6.87, 14.28], [0.2, 8.84, 14.8], [0.19, 6.31, 14.97], [-2.15, 4.36, 15.52], [-1.18, 2.51, 16.05], [-3.86, 5.04, 16.38], [2.14, 6.89, 16.91], [-0.2, 3.78, 17.45], [-0.21, 1.25, 17.62], [-2.87, 4.34, 18.15], [1.16, 7.58, 18.67], [-1.17, 5.05, 19.0], [2.86, 6.87, 19.53], [0.2, 8.84, 20.05], [0.19, 6.31, 20.22], [-2.14, 4.36, 20.76], [-1.18, 2.51, 21.29], [-3.86, 5.04, 21.62], [2.14, 6.89, 22.16], [-0.19, 3.79, 22.71], [-0.2, 1.25, 22.87], [-2.85, 4.34, 23.41], [1.14, 7.58, 23.9], [-1.16, 5.08, 24.3], [2.84, 6.84, 24.72], [0.21, 8.86, 25.2], [0.21, 6.33, 25.52], [-2.18, 4.34, 26.08], [-1.32, 2.52, 26.41], [-3.92, 5.11, 26.78], [2.17, 6.83, 27.36], [2.15, 4.06, 28.72], [-2.46, 3.54, 48.79], [-0.53, 3.89, 47.92], [1.56, 4.17, 48.36], [1.43, 8.12, 46.95], [-3.13, 6.5, 46.12], [-0.41, 3.7, 45.67], [-0.32, 1.27, 45.54], [2.01, 3.83, 46.11], [2.31, 6.28, 45.76], [-0.46, 9.01, 45.9], [-1.9, 5.27, 44.61], [2.22, 3.91, 43.55], [-0.52, 1.13, 43.29], [-0.44, 8.83, 43.41], [2.09, 6.31, 43.4], [-3.07, 3.72, 43.31], [-0.33, 6.45, 43.34], [0.86, 2.58, 42.16], [2.01, 6.48, 41.0], [-0.3, 8.81, 41.0], [-0.4, 6.38, 40.93], [-2.92, 3.85, 40.93], [-2.82, 6.27, 40.86], [-0.51, 3.95, 40.85], [3.38, 5.11, 39.7], [-2.83, 3.96, 38.54], [-0.5, 6.27, 38.54], [-0.4, 3.85, 38.46], [-2.92, 6.38, 38.47], [2.02, 3.74, 38.39], [-0.31, 1.42, 38.39], [0.86, 7.64, 37.23], [-3.03, 6.48, 36.07], [-0.3, 3.74, 36.07], [-0.4, 1.32, 36.0], [2.12, 3.85, 36.0], [2.22, 6.27, 35.93], [-0.51, 9.01, 35.93], [-1.66, 5.11, 34.77], [2.2, 3.93, 33.59], [-0.53, 1.17, 33.6], [-0.44, 8.86, 33.51], [2.08, 6.34, 33.53], [-3.07, 3.74, 33.56], [-0.33, 6.47, 33.41], [0.76, 2.6, 32.34], [2.05, 6.48, 31.11], [-0.2, 8.76, 31.04], [-0.33, 6.27, 30.9], [-2.85, 3.82, 31.3], [-2.81, 6.36, 30.93], [-0.58, 3.93, 31.04], [3.43, 5.09, 29.79], [-0.51, 5.84, 28.57], [1.72, 2.39, 28.97], [-0.34, 1.6, 28.61]], "largest_force_eV_per_A": 0.06}, "notes_on_the_results": {"warnings": ["HfZrO₄'s bare levels, and so the dipole, are those of its partly filled plane, and may be far from a real surface's. So may the line-up, where the crystals hardly bond.", "ZnAl₂S₄'s bare levels, and so the dipole, are those of its partly filled plane, and may be far from a real surface's. So may the line-up, where the crystals hardly bond.", "The joined cell has rearranged, moving an atom of O in HfZrO₄ by 2.5 Å, and another search could end elsewhere.", "The crystals have begun to react or mix, and the values include that. These atoms have lost at least half of their shortest bonds to their own crystal, and are bonded to the other: 1 O of HfZrO₄ (from Zr to Al) and 1 S of ZnAl₂S₄ (from Al to Zr)."]}, "run_times": ["structure search with the learned potential PET-MAD and D3 (152 atoms): 431 s on 16 vCPUs (AMD EPYC).", "r²SCAN+rVV10 potentials and edges of a bulk crystal in our DFT code, 2 runs (12 to 14 atoms): 9 to 11 s each on 16 vCPUs (AMD EPYC, Intel Xeon).", "HSE06 band edges of a bulk crystal in our DFT code, 2 runs (12 to 14 atoms): 12 to 15 s each on 16 vCPUs (AMD EPYC, Intel Xeon).", "r²SCAN+rVV10 relaxation of a slab in our DFT code, 5 runs (56 to 152 atoms): 35 to 230 s each on 16 vCPUs (AMD EPYC).", "r²SCAN+rVV10 single point of a slab in our DFT code, 5 runs (56 to 152 atoms): 41 to 716 s each on 16 vCPUs (AMD EPYC, Intel Xeon)."]}